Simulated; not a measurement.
{"series": "Local modes of N_O–N_O in bixbyite Y₂O₃, by charge", "what_changes": "the charge", "about": "These values are gathered from the members' own records, and the series may have further members that aren't given here. A pair of members is compared in the methods that have both. The methods disagree on it if two put it in opposite orders, each by more than any stated margin, and it's otherwise too close to tell if one is within that margin. Signs are counted likewise. A percentage is null where the mean size is within the margin. Agreement between methods doesn't show that they're right.", "quantities": [{"quantity": "the harmonic wavenumber of the highest local vibrational mode of the defect's light atoms and their neighbours, in cm⁻¹", "methods_and_checks": ["Plane-wave PAW DFT in VASP, by finite displacements, in cells of 64 to 224 sites. Each method relaxes the defect itself, on one fixed lattice. A mode counts as local only outside the host's phonon bands, so a defect with none may still vibrate faster than one whose mode lies in a gap between them. Another method's value is for the mode that is highest in r²SCAN, though it may not be that method's own highest. It's r²SCAN's value times their ratio, which may be from a smaller cell or fewer k-points. A small v is a vacancy. For modes of heavier atoms, r²SCAN passed a check against 45 measured lines in semiconductors, with none in an oxide. It found no mode for one. Its harmonic values of the rest were 2.0% off on average and 9% at worst, and its changes between defects in one host were 8% off, with the right sign in 269 of the 270 that were over 3%. HSE06 was about 2% off, and PBEsol and RPBE 3 to 4% too low."], "members": [{"member": "+1", "note": "In r²SCAN it lies 72% above the host's phonon bands. The light atom with the largest share is N (50%), which is nearest to N at 1.39 Å and Y at 2.28 Å.", "r²SCAN": 1062.0, "HSE06": 1120.0, "PBEsol": 1086.0, "RPBE": 1050.0}, {"member": "+2", "note": "In r²SCAN it lies 132% above the host's phonon bands. The light atom with the largest share is N (50%), which is nearest to N at 1.28 Å and Y at 2.36 Å.", "r²SCAN": 1438.0, "HSE06": 1510.0, "PBEsol": 1429.0, "RPBE": 1407.0}, {"member": "+3", "note": "In r²SCAN it lies 204% above the host's phonon bands. The light atom with the largest share is N (50%), which is nearest to N at 1.18 Å and Y at 2.42 Å.", "r²SCAN": 1880.0, "HSE06": 1992.0, "PBEsol": 1833.0, "RPBE": 1812.0}, {"member": "+4", "note": "In r²SCAN it lies 249% above the host's phonon bands. The light atom with the largest share is N (50%), which is nearest to N at 1.12 Å and Y at 2.66 Å.", "r²SCAN": 2163.0, "HSE06": 2331.0, "PBEsol": 2061.0, "RPBE": 2064.0}], "agreement": {"margin": 10.0, "all methods": {"on_each_member's_sign": {"agree": 4, "disagree": 0}, "on_each_pair's_order": {"agree": 6, "disagree": 0}}, "HSE06 against r²SCAN": {"on_each_member's_sign": {"agree": 4, "disagree": 0}, "on_each_pair's_order": {"agree": 6, "disagree": 0}, "mean_difference": 102.0, "mean_absolute_difference_as_percent_of_the_mean_size": 6.3, "mean_absolute_difference_in_changes_between_members_as_percent_of_their_mean_size": 9.9}, "PBEsol against r²SCAN": {"on_each_member's_sign": {"agree": 4, "disagree": 0}, "on_each_pair's_order": {"agree": 6, "disagree": 0}, "mean_difference": -33.5, "mean_absolute_difference_as_percent_of_the_mean_size": 2.8, "mean_absolute_difference_in_changes_between_members_as_percent_of_their_mean_size": 11.1}, "RPBE against r²SCAN": {"on_each_member's_sign": {"agree": 4, "disagree": 0}, "on_each_pair's_order": {"agree": 6, "disagree": 0}, "mean_difference": -52.5, "mean_absolute_difference_as_percent_of_the_mean_size": 3.2, "mean_absolute_difference_in_changes_between_members_as_percent_of_their_mean_size": 8.0}}}]}